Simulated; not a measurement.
{"formula": "ZrTiIr2", "space_group": "Cmcm", "property": "Bader charges", "method": {"name": "r²SCAN, with Bader's analysis of the density", "program": "our DFT code", "known_error": "In our tests on over 100 crystals, our DFT code's and VASP's mean charges of an element differed by 0.01 e in the median, and by about 0.3 e at most, in perchlorates, where our DFT code's match a calculation with all the electrons."}, "notes": ["Sites are numbered by element in the order of the structure's list, and are given only where an element's atoms differ by 0.05 e or more.", "A Bader charge is not an oxidation state: in a salt it's usually smaller, and in an alloy it also counts how the atoms share the space.", "Our own script averages the atoms' charges, and gives any maximum of the density on a bond between two like atoms of a non-metal or metalloid to those atoms.", "Electrons between the atoms, as in an electride, count as an atom's unless the density has a maximum there.", "The values leave out spin–orbit coupling."], "values": {"mean_charges_e": {"Zr": 1.73, "Ti": 1.6, "Ir": -1.67}, "charges_of_unlike_sites_e": {"Ir1": -1.89, "Ir2": -1.45}, "mean_basin_volumes_Å3": {"Zr": 13.0, "Ti": 8.6, "Ir": 22.5}}, "structure": {"cell": {"a": 3.181, "b": 19.204, "c": 4.366}, "sites": [["Zr", "4c", 0, 0.1927, 0.25], ["Ti", "4c", 0, 0.9431, 0.25], ["Ir", "4c", 0, 0.3375, 0.25], ["Ir", "4c", 0, 0.5542, 0.25]], "relaxed_in": "r²SCAN", "starting_structure": "a guess, made by putting other elements into another crystal's structure, and relaxing or resizing it with learned potentials"}, "ground_state": {"method": "r²SCAN", "program": "our DFT code", "energy_above_hull_meV_per_atom": 0, "magnetic_order": "none"}, "run_times": {"this_property": ["Our DFT code, r²SCAN single point with Bader charges (8 atoms, 630 k-points): 33 s on 4 vCPUs (AMD EPYC)."]}}